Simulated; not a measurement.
{"formula": "Sr2PtTiO6", "space_group": "P2_1/c", "property": "lattice thermal conductivity", "of": {"temperature_K": 300}, "method": {"name": "the phonons' Boltzmann equation with three-phonon, four-phonon and isotope scattering, and wave-like tunnelling between branches, on forces from r²SCAN", "program": "The DFT code, phono3py 4.13 and FourPhonon 1.3, with our own scripts for the force constants", "known_error": "In our test of r²SCAN near 300 K on 44 crystals that are bonded in three dimensions, it lay typically 13% above single crystals' measured values and 50% above polycrystals', and one in ten was off by a factor of 2."}, "notes": ["The crystal is taken as perfectly ordered, and any mixing of its elements on one kind of site, as in a solid solution, would usually lower the conductivity, and greatly if their masses differ widely.", "The conductivity is a mean over directions, for the perfect lattice as it is at 0 K, whether or not that survives to this temperature.", "The force constants were fitted to the forces in 70 randomly displaced supercells, with Born charges found by perturbation theory with r²SCAN.", "The strongest bonds set the cubic forces' share, which says little of a loosely held atom.", "The carriers' medians are weighted by the heat that each mode carries, and that of the free path needn't be the product of the other two. These medians follow whichever modes still carry the heat, so more scattering can raise them.", "Branches are counted from the lowest at each wavevector.", "The phonons' mesh has 405 wavevectors, and a listed mode's share of the heat is that of all its equivalent wavevectors together. The modes nearest Γ also stand for the longer waves that the mesh misses, so their shares, and those of the lowest frequencies, depend on the mesh.", "Tunnelling between branches is in the conductivity, and is left out of the shares of the heat and of the medians.", "An element's sites are numbered in the order in which the structure lists them.", "Wavevectors q are in the reciprocal axes of the conventional cell.", "The values leave out spin–orbit coupling.", "The remaining notes are on the crystal's structure and ground state.", "In our tests on compounds of Rh, Ir, Pd, Pt or Au with oxygen or a halogen, the gap in r²SCAN was typically 30 to 50% narrower than HSE06's, which may itself be too wide.", "With spin–orbit coupling a gap in r²SCAN is usually too narrow, so it needn't be nearer the real one than the gap without."], "structure": {"cell": {"a": 5.576, "b": 5.534, "c": 9.616, "beta": 125.42}, "sites": [["Sr", "4e", 0.2515, 0.0105, 0.7497], ["Pt", "2a", 0, 0, 0], ["Ti", "2d", 0.5, 0, 0.5], ["O", "4e", 0.2074, 0.0019, 0.2536], ["O", "4e", 0.2614, 0.7305, 0.024], ["O", "4e", 0.2941, 0.2365, 0.0241]], "relaxed_in": "r²SCAN", "starting_structure": "a guess, made by putting other elements into another crystal's structure, and relaxing or resizing it with learned potentials"}, "values": {"conductivity_W_per_m_K": 3.7, "conductivity_by_axis_W_per_m_K": {"a": 3.9, "b": 4.1, "c": 3.2}, "principal_conductivities_W_per_m_K": [3.1, 3.9, 4.1], "isotopically_pure_conductivity_W_per_m_K": 3.7, "conductivity_in_100_nm_grains_W_per_m_K": 3.0, "conductivity_by_axis_within_one_100_nm_grain_W_per_m_K": {"a": 3.2, "b": 3.3, "c": 2.8}, "frequency_below_which_heat_is_carried_in_100_nm_grains_cm-1": {"50%": 86, "90%": 281}, "percent_of_heat_by_the_lowest_three_branches_in_100_nm_grains": 53, "lattice_thermal_diffusivity_mm2_per_s": 1.4, "isochoric_heat_capacity_MJ_per_m3_K": 2.73, "heat_carriers": {"median_free_path_nm": 13, "median_speed_km_per_s": 3.0, "median_lifetime_ps": 4.7, "percent_of_heat_capacity_that_carries_half_the_heat": 1.3}, "frequency_below_which_heat_is_carried_cm-1": {"50%": 72, "90%": 244}, "percent_of_heat_by_frequency_cm-1": {"0 to 50": 28, "50 to 100": 39, "100 to 150": 9, "150 to 200": 11, "200 to 250": 4, "250 to 300": 3, "300 to 350": 2, "over 350": 4}, "percent_of_heat_by_branch": {"1": 19, "2": 26, "3": 16, "4": 4, "5": 2, "6": 1, "7 to 60": 32}, "modes_that_carry_the_most_heat": [{"branch": 3, "at": "q = (0, 1/9, 0)", "equivalent_wavevectors": 2, "frequency_cm-1": 44, "speed_km_per_s": 6.4, "lifetime_ps": 22, "percent_of_heat": 4.2}, {"branch": 3, "at": "q = (1/9, 0, 0)", "equivalent_wavevectors": 2, "frequency_cm-1": 54, "speed_km_per_s": 6.4, "lifetime_ps": 17, "percent_of_heat": 3.7}, {"branch": 3, "at": "q = (1/9, 0, −1/5)", "equivalent_wavevectors": 2, "frequency_cm-1": 50, "speed_km_per_s": 6.4, "lifetime_ps": 15, "percent_of_heat": 3.1}, {"branch": 2, "at": "q = (0, 0, 1/5)", "equivalent_wavevectors": 2, "frequency_cm-1": 30, "speed_km_per_s": 3.6, "lifetime_ps": 38, "percent_of_heat": 2.6}, {"branch": 2, "at": "q = (0, 1/9, 0)", "equivalent_wavevectors": 2, "frequency_cm-1": 23, "speed_km_per_s": 3.4, "lifetime_ps": 42, "percent_of_heat": 2.2}, {"branch": 1, "at": "q = (1/9, 1/9, 0)", "equivalent_wavevectors": 4, "frequency_cm-1": 36, "speed_km_per_s": 3.4, "lifetime_ps": 21, "percent_of_heat": 2.0}, {"branch": 2, "at": "q = (1/9, 1/9, 0)", "equivalent_wavevectors": 4, "frequency_cm-1": 36, "speed_km_per_s": 3.3, "lifetime_ps": 14, "percent_of_heat": 1.3}, {"branch": 3, "at": "q = (1/9, 1/9, −1/5)", "equivalent_wavevectors": 4, "frequency_cm-1": 62, "speed_km_per_s": 5.7, "lifetime_ps": 4.7, "percent_of_heat": 1.3}], "heat_capacity_weighted_anharmonic_linewidth_percent_of_frequency": 2.9, "cubic_forces_at_classical_thermal_displacements_percent_of_harmonic": 15, "four_phonon_percent_of_heat_carrying_phonons_scattering": 12, "tunnelling_percent_of_conductivity": 16}, "ground_state": {"method": "r²SCAN", "program": "dft", "energy_above_hull_meV_per_atom": 0, "magnetic_order": "none"}, "notes_on_the_results": {"notes": ["The direction of the lowest principal value lies 13° from the normal to a and b.", "The conductivity would be 13% higher without four-phonon scattering, and 2% lower in the relaxation-time approximation.", "Our own correction for the longest sound waves, which phono3py's mesh samples poorly, gives 11% of the conductivity.", "The grains' walls are taken to scatter every phonon. The conductivity in grains includes 0.58 W/(m K) of tunnelling, which was calculated again with the walls' scattering added to the modes' widths. The values by axis within one grain include tunnelling.", "Tunnelling isn't calculated again for the mean values without four-phonon scattering and with one isotope of each element, but is held at 0.58 W/(m K).", "By the fitted force constants, the lowest optical mode at Γ is 64 cm⁻¹, with 53% of its kinetic energy on O (26% on O3 and 26% on O2) and 47% on Sr; and the lowest mode of the waves that double the cell, at q = (0, 0, 1/2), is 47 cm⁻¹, moving the atoms mostly along b, with 45% of its kinetic energy on Sr, 39% on O (19% on O3 and 19% on O2) and 11% on Pt. A mode can be low because its atoms are heavy, so these shares needn't show which atom is held most loosely.", "A separate calculation of its harmonic spectrum, by frozen waves, found no imaginary mode at its own wavevectors."]}, "run_times": {"this_property": ["Drawing of randomly displaced supercells: 2 s on 4 vCPUs (AMD EPYC).", "r²SCAN single point, 74 runs: from 8 s (60 atoms, 12 k-points) to 63 s (100 atoms, 2×2×2 k-mesh) on 16 vCPUs, summing to 29 min.", "r²SCAN DFPT permittivity and Born charges with their ground state (20 atoms, 96 k-points, further k-points of its own for the field's response): 61 s on 16 vCPUs (AMD EPYC).", "phono3py and FourPhonon, phonon Boltzmann transport with three-phonon scattering and randomly sampled four-phonon processes, after a fit of force constants to given forces (20 atoms, 405 three-phonon q-points): 6.0 min on 16 vCPUs (AMD EPYC).", "Together these used 9.7 vCPU-hours."]}}